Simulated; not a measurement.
{"material": "R-3c RhF₃(10-14) on P2₁/c Ba₃As₁₄(010)", "family": "junctions of semiconductors and insulators", "design": {"substrate": "Ba3As14", "film": "RhF3", "fit": 1}, "method": "One abrupt interface between two stoichiometric slabs in vacuum, at 0 K, with the film strained to the substrate. Indices are on the axes of each space group's standard setting. Each crystal was relaxed beforehand in r²SCAN+rVV10 in VASP. The learned potential PET-MAD ranked its faces and endings, and with D3 chose the arrangement, and but for magnetic metals and some other magnets set the film's thinning and inner displacements and each slab's far face, which DFT holds as they are. r²SCAN+rVV10 in our DFT code (PAW, 480 eV, dipole correction) relaxed up to 6 Å on each side of the interface, and the same atoms of each slab alone, for up to three pairs of endings. The values are those of the pair with the highest work of separation less the cost of its two cuts, which is the potential's less what the bare slabs gain in DFT. That pair's bare film is then compared, by its shape, with a table, made once beforehand, of the substrates that this library's calculations relaxed for the same cut of its face. Here the most like of them lies clearly above the lowest in a cell that tiles this one, of those with no more paired anions. So the film is also started from that lowest slab, strained to fit, and relaxed and run in the same way as the search's. It ends 0.09 J/m² lower, so the work of separation, the film's bare levels and the dipole are that film's. The field that carries the film's band edges to the interface in the joined cell is still fitted with the search's own film. Band edges are those of the unstrained bulk crystals in HSE06, plus any spin–orbit shift, lined up by the atoms' potentials in each slab's middle, and followed to the interface along any field there. The spin–orbit shifts of Ba₃As₁₄ and RhF₃ are from r²SCAN in VASP.", "check_against_measurements": {"summary": "The valence offsets were compared with published measurements on 103 pairs, whatever face was measured, and the conduction offsets on 40, many of them derived from measured gaps. They were 0.91 and 0.93 eV off (root mean square). Half of the valence offsets were within 0.38 eV, but 19 missed by over 1 eV, and the worst by 3.9 eV. Sorted afterwards, those with a face that is said to be made neutral by a partly filled plane, or with a warning of a field, did no better than predicting no change, and those with a gap of over 6 eV were about 1.2 eV off. The work and the dipole are unchecked. About a fifth of the library was added after this comparison: most of its magnets, ordered alloys and semimetals, every crystal of over 24 atoms, and those with Pr, Nd or a noble gas.", "properties": {"valence offset": {"bar": "missed, with a mean error in a change of 0.92 eV, against a bar of 0.35 and 1.76 for predicting no change", "least_change_taken_as_resolved": "0.95 eV"}, "conduction offset": {"bar": "missed, with a mean error in a change of 0.70 eV, against a bar of 0.35 and 1.42 for predicting no change", "least_change_taken_as_resolved": "0.95 eV"}}}, "known_limit": "Our DFT code often warns that a k-mesh, which is shifted off Γ, lacks the crystal's symmetry. For 107 bulk crystals with that warning, the HSE06 gaps were within 0.1 eV of VASP's. Its effect on the slabs is untested.", "warnings": ["Only those faces of Ba₃As₁₄ that have small cells were tried, so it may have one of lower energy.", "Nothing tests how far the two crystals would react in time, or whether this interface could be grown. Other faces, endings or oxygen contents can give very different values."], "caution": "Some of these results are doubtful; see the notes after them.", "substrate": {"formula": "Ba3As14", "space_group": "P2_1/c", "lattice_lengths_A": [6.878, 13.681, 12.175], "face": "(010)", "cells_in_the_ending": 1, "outer_planes_before_relaxing": "As, As at 0.8 Å, As at 1.3 Å, BaAs at 1.8 Å (the cut goes through a plane of As₂, and leaves it partly filled, with As)", "on_the_relaxed_bare_face": "each element's outermost atom lies at a depth of 0.0 Å for As and 2.1 Å for Ba", "hse06_gap_eV": 1.72, "r2scan_rvv10_gap_without_spin_orbit_coupling_eV": 1.4, "spin_orbit_coupling_included": true, "bare_ionisation_energy_eV": 5.52, "bare_electron_affinity_eV": 3.8}, "film": {"formula": "RhF3", "space_group": "R-3c", "lattice_lengths_A": [4.837, 4.837, 13.542], "face": "(10-14)", "cells_in_the_ending": 1, "outer_planes_before_relaxing": "F, F at 0.9 Å, Rh₂F₂ at 1.8 Å, F₂ at 2.6 Å (the cut goes through a plane of F₂, and leaves it partly filled, with F)", "on_the_relaxed_bare_face": "each element's outermost atom lies at a depth of 0.0 Å for F and 1.1 Å for Rh", "note": "The lattice lengths are the unstrained crystal's, and the bare levels the strained film's.", "hse06_gap_eV": 3.2, "r2scan_rvv10_gap_without_spin_orbit_coupling_eV": 1.43, "spin_orbit_coupling_included": true, "bare_ionisation_energy_eV": 8.93, "bare_electron_affinity_eV": 5.73}, "fit": "2 cells of RhF₃(10-14) on 1 of Ba₃As₁₄(010), with [20-2-1] along [100], in 69.2 Å² and 212 atoms; the film is strained by +4.1% and −4.2% in the plane and −0.5% along its normal", "values": {"valence_offset_eV": -1.14, "conduction_offset_eV": 0.35, "work_of_separation_J_per_m2": 2.35, "shortest_distance_across_A": 2.29, "interface_dipole_eV": 2.27, "alignment": "straddling (type I), with the lower conduction edge in Ba₃As₁₄ and the higher valence edge in Ba₃As₁₄"}, "standard_errors": {"valence_offset_eV": 0.07, "conduction_offset_eV": 0.07, "work_of_separation_J_per_m2": 0.05, "shortest_distance_across_A": 0.05, "interface_dipole_eV": 0.07}, "definitions": {"valence_offset_eV": "The film's valence edge less the substrate's.", "conduction_offset_eV": "The film's conduction edge less the substrate's.", "work_of_separation_J_per_m2": "The energy to part the interface into two relaxed slabs, with the film still strained.", "shortest_distance_across_A": "The shortest distance between an atom of the substrate and one of the film.", "interface_dipole_eV": "How far joining raises the film's levels against the substrate's, from where a common vacuum level puts them.", "standard_errors": "Rough allowances for tied endings or joined cells, a field in a slab, charge in r²SCAN's bands or a semimetal's gap on the k-mesh. They aren't statistical, and leave out the method's own error."}, "search": ["the learned potential PET-MAD, with D3's dispersion, relaxed 48 placings of 3 pairs of endings, and has a work of separation of 2.20 J/m² for this one, against its own bare slabs", "Ba₃As₁₄ ends, before relaxing and in one cell of its face, in As, As at 0.8 Å, As at 1.3 Å, BaAs at 1.8 Å (the cut goes through a plane of As₂, and leaves it partly filled, with As)", "RhF₃ ends, before relaxing and in one cell of its face, in F, F at 0.9 Å, Rh₂F₂ at 1.8 Å, F₂ at 2.6 Å (the cut goes through a plane of F₂, and leaves it partly filled, with F)"], "other_endings": ["with RhF₃ ending in F₂, Rh₂F₂ at 0.9 Å, F₂ at 1.7 Å, F₂ at 2.6 Å, the search's own cells rank 0.05 J/m² behind in the same DFT, and that pair was taken no further", "with RhF₃ ending in F₂, Rh₂F₂ at 1.8 Å, F₂ at 2.6 Å, the search's own cells rank 0.11 J/m² behind in the same DFT, and that pair was taken no further", "another pair of endings ties with the first, in this ranking or in the potential's alone, so its values could have come first"], "bonding": "shortest distance across 2.29 Å (Rh–As, the film's atom first); contacts within 1.17 times their covalent radii and 0.7 Å of both atoms' shortest: Rh–As 5.8 per nm² at 2.29–2.37 Å, F–Ba 13.0 per nm² at 2.48–2.81 Å", "structure": {"cell_A": [[6.878, 0.0, 0.0], [-0.032, 10.067, 0.0], [0.0, 0.0, 67.2]], "symbols": "As As As Ba As As As As Ba As As As As Ba As As As As As As Ba As As As As Ba As As As As Ba As As As As As As Ba As As As As Ba As As As As Ba As As As As As As Ba As As As As Ba As As As As Ba As As As F F Rh Rh F F F F F F Rh Rh F F F F F F Rh Rh F F F F F F Rh Rh F F F F F F Rh Rh F F F F F F Rh Rh F F F F F F Rh Rh F F F F F F Rh Rh F F F F F F Rh Rh F F F F F F Rh Rh F F F F F F Rh Rh F F F F F F Rh Rh F F F F F F Rh Rh F F F F F F Rh Rh F F F F F F Rh Rh F F F F F F Rh Rh F F F F F F Rh Rh F F F F F F Rh Rh F F F F", "substrate_atoms": 68, "positions_from_the_learned_potential_A": [[1.08, 8.62, 7.58], [2.75, 7.13, 8.53], [1.45, 5.11, 8.96], [1.79, 0.87, 9.74], [6.26, 8.39, 9.21], [6.52, 6.11, 10.13], [2.9, 8.13, 10.78], [6.08, 1.9, 11.48], [3.47, 5.04, 11.61], [0.6, 8.01, 11.43], [3.86, 1.78, 12.32], [0.4, 3.76, 12.6], [0.67, 1.39, 13.46], [4.74, 8.78, 13.64], [5.68, 4.77, 14.06], [4.28, 2.82, 14.49], [2.55, 6.35, 14.54], [6.0, 1.32, 15.31], [0.82, 7.85, 15.35], [2.22, 9.81, 15.79], [1.32, 3.75, 16.21], [4.09, 6.43, 16.39], [3.8, 8.79, 17.27], [0.43, 6.8, 17.53], [4.18, 3.16, 18.29], [0.0, 0.0, 18.34], [2.67, 6.9, 18.39], [6.42, 3.27, 19.16], [3.05, 1.28, 19.42], [2.75, 3.64, 20.3], [5.53, 6.32, 20.48], [4.63, 0.26, 20.9], [6.02, 2.22, 21.33], [0.84, 8.75, 21.38], [4.3, 3.71, 22.15], [2.57, 7.25, 22.19], [1.17, 5.29, 22.63], [2.1, 1.28, 23.05], [6.18, 8.67, 23.23], [6.47, 6.31, 24.11], [2.96, 8.3, 24.37], [6.12, 1.87, 25.14], [3.42, 5.03, 25.18], [0.73, 8.2, 25.23], [3.88, 1.77, 26.0], [0.37, 3.76, 26.26], [0.67, 1.39, 27.14], [4.74, 8.78, 27.32], [5.68, 4.77, 27.74], [4.28, 2.82, 28.18], [2.55, 6.35, 28.22], [6.0, 1.32, 28.99], [0.82, 7.85, 29.03], [2.22, 9.81, 29.47], [1.28, 3.8, 29.91], [4.07, 6.42, 30.08], [3.77, 8.78, 30.94], [0.42, 6.79, 31.2], [4.07, 3.01, 31.72], [6.85, 9.89, 32.12], [2.66, 6.87, 32.08], [6.35, 3.09, 32.54], [2.71, 1.55, 33.18], [2.61, 3.97, 33.48], [5.89, 8.14, 36.13], [4.44, 0.64, 34.53], [5.95, 2.68, 34.88], [4.53, 4.71, 34.81], [5.89, 6.19, 59.62], [3.18, 6.93, 58.93], [6.02, 5.51, 57.89], [2.6, 5.51, 57.86], [0.87, 6.45, 57.85], [4.29, 9.6, 58.04], [1.86, 8.84, 56.99], [5.35, 7.16, 57.02], [6.38, 9.64, 56.09], [2.97, 6.33, 56.12], [2.26, 7.99, 55.26], [5.7, 7.99, 55.24], [3.98, 8.92, 55.29], [0.54, 7.07, 55.22], [5.02, 6.33, 54.38], [1.59, 9.64, 54.39], [2.66, 7.14, 53.5], [6.08, 8.86, 53.5], [5.41, 5.47, 52.64], [1.97, 5.47, 52.64], [0.25, 6.39, 52.64], [3.67, 9.59, 52.63], [1.27, 8.85, 51.77], [4.73, 7.13, 51.77], [5.77, 9.65, 50.88], [2.33, 6.34, 50.88], [1.64, 7.99, 50.02], [5.08, 7.99, 50.02], [3.37, 8.91, 50.02], [6.8, 7.07, 50.01], [4.39, 6.33, 49.15], [0.96, 9.65, 49.15], [2.02, 7.14, 48.26], [5.44, 8.86, 48.27], [4.77, 5.47, 47.4], [1.33, 5.47, 47.4], [6.5, 6.39, 47.41], [3.04, 9.59, 47.39], [0.63, 8.85, 46.54], [4.09, 7.13, 46.54], [5.14, 9.65, 45.64], [1.69, 6.34, 45.65], [1.01, 7.99, 44.78], [4.45, 7.99, 44.78], [2.73, 8.91, 44.79], [6.16, 7.07, 44.77], [3.76, 6.33, 43.92], [0.32, 9.65, 43.92], [1.39, 7.14, 43.02], [4.8, 8.86, 43.03], [4.14, 5.47, 42.16], [0.7, 5.47, 42.16], [5.86, 6.39, 42.17], [2.4, 9.59, 42.15], [-0.01, 8.85, 41.3], [3.45, 7.13, 41.3], [4.53, 9.66, 40.42], [1.05, 6.34, 40.43], [0.39, 8.0, 39.52], [3.8, 8.02, 39.54], [2.09, 8.94, 39.5], [5.53, 7.11, 39.55], [3.07, 6.44, 38.67], [6.67, 9.45, 38.35], [0.72, 7.12, 37.79], [4.08, 8.96, 37.73], [3.52, 5.34, 36.8], [0.06, 5.11, 36.7], [5.26, 6.03, 37.29], [1.94, 10.02, 36.3], [3.29, 6.98, 35.73], [0.19, 6.14, 35.0], [5.9, 1.16, 59.62], [3.19, 1.9, 58.93], [6.04, 0.48, 57.89], [2.61, 0.48, 57.86], [0.89, 1.42, 57.85], [4.31, 4.57, 58.04], [1.88, 3.81, 56.99], [5.36, 2.13, 57.02], [6.39, 4.61, 56.09], [2.99, 1.3, 56.12], [2.28, 2.95, 55.26], [5.72, 2.96, 55.24], [4.0, 3.88, 55.29], [0.56, 2.03, 55.22], [5.03, 1.29, 54.38], [1.6, 4.61, 54.39], [2.68, 2.1, 53.5], [6.1, 3.82, 53.5], [5.43, 0.44, 52.64], [1.99, 0.44, 52.64], [0.27, 1.36, 52.64], [3.69, 4.56, 52.63], [1.28, 3.81, 51.77], [4.74, 2.09, 51.77], [5.79, 4.62, 50.88], [2.35, 1.31, 50.88], [1.66, 2.96, 50.02], [5.1, 2.96, 50.02], [3.38, 3.88, 50.02], [6.82, 2.04, 50.01], [4.41, 1.3, 49.15], [0.98, 4.61, 49.15], [2.04, 2.1, 48.26], [5.46, 3.82, 48.27], [4.79, 0.44, 47.4], [1.35, 0.44, 47.4], [6.51, 1.36, 47.41], [3.05, 4.56, 47.39], [0.64, 3.81, 46.54], [4.11, 2.09, 46.54], [5.15, 4.62, 45.64], [1.71, 1.31, 45.65], [1.02, 2.96, 44.78], [4.46, 2.96, 44.78], [2.75, 3.88, 44.79], [6.18, 2.04, 44.77], [3.77, 1.3, 43.92], [0.34, 4.61, 43.92], [1.4, 2.1, 43.02], [4.82, 3.82, 43.03], [4.15, 0.44, 42.16], [0.71, 0.44, 42.16], [5.87, 1.36, 42.17], [2.41, 4.56, 42.15], [0.01, 3.81, 41.3], [3.47, 2.09, 41.3], [4.53, 4.64, 40.41], [1.1, 1.26, 40.43], [0.43, 2.92, 39.57], [3.85, 2.95, 39.58], [2.13, 3.87, 39.52], [5.57, 2.02, 39.63], [3.19, 1.32, 38.76], [6.68, 4.45, 38.57], [0.94, 2.17, 37.82], [4.16, 3.74, 37.81], [3.69, 0.74, 36.78], [0.32, 1.04, 36.36], [5.41, 1.6, 37.14], [1.84, 4.44, 36.24], [3.01, 2.34, 36.04], [0.15, 9.93, 34.65]], "relaxed_positions_A": [[1.08, 8.62, 7.58], [2.75, 7.13, 8.53], [1.45, 5.11, 8.96], [1.79, 0.87, 9.74], [6.26, 8.39, 9.21], [6.52, 6.11, 10.13], [2.9, 8.13, 10.78], [6.08, 1.9, 11.48], [3.47, 5.04, 11.61], [0.6, 8.01, 11.43], [3.86, 1.78, 12.32], [0.4, 3.76, 12.6], [0.67, 1.39, 13.46], [4.74, 8.78, 13.64], [5.68, 4.77, 14.06], [4.28, 2.82, 14.49], [2.55, 6.35, 14.54], [6.0, 1.32, 15.31], [0.82, 7.85, 15.35], [2.22, 9.81, 15.79], [1.32, 3.75, 16.21], [4.09, 6.43, 16.39], [3.8, 8.79, 17.27], [0.43, 6.8, 17.53], [4.18, 3.16, 18.29], [0.0, 0.0, 18.34], [2.67, 6.9, 18.39], [6.42, 3.27, 19.16], [3.05, 1.28, 19.42], [2.75, 3.64, 20.3], [5.53, 6.32, 20.48], [4.63, 0.26, 20.9], [6.02, 2.22, 21.33], [0.84, 8.75, 21.38], [4.3, 3.71, 22.15], [2.57, 7.25, 22.19], [1.17, 5.29, 22.63], [2.1, 1.28, 23.05], [6.18, 8.67, 23.23], [6.47, 6.31, 24.11], [2.96, 8.3, 24.37], [6.12, 1.87, 25.14], [3.42, 5.03, 25.18], [0.73, 8.2, 25.23], [3.88, 1.77, 26.0], [0.37, 3.76, 26.26], [0.67, 1.39, 27.14], [4.74, 8.78, 27.32], [5.68, 4.77, 27.74], [4.28, 2.82, 28.18], [2.55, 6.35, 28.22], [6.0, 1.32, 28.99], [0.82, 7.85, 29.03], [2.22, 9.81, 29.47], [1.34, 3.82, 29.89], [4.05, 6.37, 30.1], [3.77, 8.71, 30.95], [0.37, 6.85, 31.22], [4.72, 3.13, 31.8], [6.81, 10.05, 32.0], [2.6, 6.86, 32.11], [6.79, 3.43, 32.85], [3.26, 1.15, 32.88], [2.86, 3.55, 33.32], [6.22, 8.54, 36.19], [3.49, -0.49, 34.51], [6.26, 3.61, 35.27], [4.3, 4.88, 34.72], [5.87, 6.23, 59.56], [3.16, 6.96, 58.87], [6.0, 5.55, 57.83], [2.58, 5.55, 57.81], [0.85, 6.49, 57.79], [4.27, 9.64, 57.98], [1.85, 8.88, 56.93], [5.33, 7.19, 56.97], [6.36, 9.68, 56.04], [2.95, 6.36, 56.06], [2.24, 8.02, 55.2], [5.68, 8.03, 55.19], [3.96, 8.95, 55.24], [0.52, 7.1, 55.16], [5.0, 6.36, 54.33], [1.57, 9.68, 54.33], [2.64, 7.17, 53.44], [6.06, 8.89, 53.45], [5.39, 5.51, 52.58], [1.95, 5.51, 52.58], [0.24, 6.43, 52.59], [3.65, 9.62, 52.58], [1.25, 8.88, 51.72], [4.71, 7.16, 51.72], [5.76, 9.69, 50.82], [2.31, 6.37, 50.83], [1.63, 8.03, 49.96], [5.07, 8.03, 49.96], [3.35, 8.94, 49.97], [6.78, 7.11, 49.96], [4.38, 6.36, 49.1], [0.94, 9.68, 49.1], [2.01, 7.17, 48.2], [5.42, 8.89, 48.21], [4.75, 5.51, 47.34], [1.32, 5.51, 47.34], [6.48, 6.43, 47.35], [3.02, 9.62, 47.34], [0.61, 8.88, 46.48], [4.07, 7.16, 46.48], [5.12, 9.69, 45.59], [1.67, 6.37, 45.59], [0.99, 8.03, 44.72], [4.43, 8.03, 44.72], [2.71, 8.94, 44.73], [6.15, 7.11, 44.72], [3.74, 6.36, 43.86], [0.31, 9.68, 43.86], [1.37, 7.17, 42.97], [4.79, 8.89, 42.97], [4.12, 5.51, 42.1], [0.68, 5.51, 42.1], [5.84, 6.43, 42.11], [2.38, 9.62, 42.1], [-0.03, 8.88, 41.24], [3.43, 7.16, 41.24], [4.49, 9.7, 40.36], [1.09, 6.33, 40.38], [0.37, 7.98, 39.53], [3.78, 8.04, 39.5], [2.06, 8.95, 39.47], [5.51, 7.08, 39.53], [3.11, 6.39, 38.67], [6.51, 9.47, 38.54], [0.77, 7.1, 37.79], [4.05, 8.94, 37.65], [3.55, 5.46, 36.8], [0.16, 5.33, 36.7], [5.32, 6.3, 37.03], [1.45, 9.89, 36.76], [3.06, 7.13, 35.91], [0.41, 6.41, 35.06], [5.88, 1.19, 59.56], [3.17, 1.93, 58.87], [6.02, 0.51, 57.83], [2.59, 0.51, 57.81], [0.87, 1.46, 57.79], [4.29, 4.6, 57.98], [1.86, 3.84, 56.93], [5.34, 2.16, 56.97], [6.37, 4.64, 56.04], [2.97, 1.33, 56.06], [2.26, 2.99, 55.2], [5.7, 2.99, 55.19], [3.98, 3.92, 55.24], [0.54, 2.07, 55.16], [5.02, 1.33, 54.33], [1.59, 4.64, 54.33], [2.66, 2.14, 53.44], [6.08, 3.86, 53.45], [5.41, 0.48, 52.58], [1.97, 0.47, 52.58], [0.25, 1.39, 52.59], [3.67, 4.59, 52.58], [1.26, 3.85, 51.72], [4.73, 2.13, 51.72], [5.77, 4.65, 50.82], [2.33, 1.34, 50.83], [1.64, 2.99, 49.96], [5.08, 2.99, 49.96], [3.36, 3.91, 49.97], [6.8, 2.07, 49.96], [4.39, 1.33, 49.1], [0.96, 4.65, 49.1], [2.02, 2.14, 48.2], [5.44, 3.86, 48.21], [4.77, 0.48, 47.34], [1.33, 0.47, 47.34], [6.49, 1.39, 47.35], [3.03, 4.59, 47.34], [0.63, 3.85, 46.48], [4.09, 2.13, 46.48], [5.14, 4.65, 45.59], [1.69, 1.34, 45.59], [1.0, 2.99, 44.72], [4.44, 2.99, 44.72], [2.73, 3.91, 44.73], [6.16, 2.07, 44.72], [3.75, 1.33, 43.86], [0.32, 4.65, 43.86], [1.39, 2.14, 42.97], [4.8, 3.86, 42.97], [4.13, 0.48, 42.1], [0.7, 0.47, 42.1], [5.86, 1.39, 42.11], [2.4, 4.59, 42.1], [-0.01, 3.85, 41.24], [3.45, 2.13, 41.24], [4.52, 4.63, 40.36], [1.07, 1.35, 40.37], [0.4, 3.02, 39.51], [3.84, 2.97, 39.48], [2.12, 3.93, 39.49], [5.57, 2.06, 39.44], [3.19, 1.35, 38.59], [6.63, 4.58, 38.51], [0.92, 2.27, 37.8], [4.19, 3.74, 37.68], [3.32, 0.48, 36.64], [0.3, 1.6, 36.09], [5.3, 1.07, 36.68], [1.89, 4.46, 36.53], [2.27, 1.96, 35.7], [-0.08, 10.56, 34.43]], "largest_force_eV_per_A": 0.059}, "notes_on_the_results": {"warnings": ["The slab of Ba₃As₁₄ carries a field, by which its levels are put 0.21 eV higher at the interface than in its middle. The values are less sure for that.", "Ba₃As₁₄'s bare levels, and so the dipole, are those of its partly filled plane, and may be far from a real surface's. So may the line-up, where the crystals hardly bond.", "The slab of RhF₃ carries a field, by which its levels are put 0.25 eV higher at the interface than in its middle. The values are less sure for that.", "Alone, the slab of RhF₃ has states deep in its gap, as a face that isn't fully reconstructed does. Its bare levels, the dipole and the work may therefore be far from a real surface's, and so may the line-up where the crystals hardly bond.", "The joined cell has rearranged, moving an atom of Ba in Ba₃As₁₄ by 3.1 Å and an atom of Rh in RhF₃ by 1.4 Å, and another search could end elsewhere.", "The crystals have begun to react or mix, and the values include that. These atoms have lost at least half of their shortest bonds to their own crystal, and are bonded to the other: 1 Ba of Ba₃As₁₄ (from As to F), 1 As of Ba₃As₁₄ (from As to Rh) and 1 F of RhF₃ (from Rh to Ba).", "Alone, the slab of RhF₃ has rearranged, moving an atom of F by 2.6 Å. Its bare levels are that slab's, and the work is measured against it.", "The joined cell is the search's own, and wasn't started again from the lower bare film, so it may not be the lowest. A lower one would have a higher work, and could have another line-up and dipole.", "The comparison with measurements had each search's own bare slabs and joined cell, so it doesn't test a work that is found this way."]}, "run_times": ["structure search with the learned potential PET-MAD and D3 (212 atoms): 793 s on 16 vCPUs (AMD EPYC).", "r²SCAN+rVV10 potentials and edges of a bulk crystal in our DFT code, 2 runs (8 to 34 atoms): 4 to 16 s each on 16 vCPUs (AMD EPYC).", "HSE06 band edges of a bulk crystal in our DFT code (34 atoms): 66 s on 60 vCPUs (Intel Xeon).", "HSE06 band edges of a bulk crystal in our DFT code (8 atoms): 6 s on 16 vCPUs (AMD EPYC).", "r²SCAN+rVV10 relaxation of a slab in our DFT code, 7 runs (68 to 212 atoms): 94 to 3,047 s each on 16 vCPUs (AMD EPYC, Intel Xeon).", "r²SCAN+rVV10 single point of a slab in our DFT code, 7 runs (68 to 212 atoms): 81 to 603 s each on 16 vCPUs (AMD EPYC, Intel Xeon).", "r²SCAN+rVV10 relaxation of the film that starts from the table's slab in our DFT code (144 atoms): 188 s on 16 vCPUs (Intel Xeon).", "r²SCAN+rVV10 single point of the film that starts from the table's slab in our DFT code (144 atoms): 104 s on 16 vCPUs (Intel Xeon).", "HSE06 band edges of Ba₃As₁₄, at listed points and over the zone, in our DFT code (34 atoms): 49 s on 16 vCPUs (AMD EPYC).", "HSE06 band edges of RhF₃, at listed points and over the zone, in our DFT code (8 atoms): 13 s on 16 vCPUs (AMD EPYC)."]}